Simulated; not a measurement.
{"series": "Pairs of C on a site of O with a defect on a site of In in bixbyite In2O3, at the charge +1", "what_changes": "the partner", "about": "These values are gathered from the members' own records, and the series may have further members that aren't given here. A pair of members is compared in the methods that have both. The methods disagree on it if two put it in opposite orders, each by more than any stated margin, and it's otherwise too close to tell if one is within that margin. Signs are counted likewise. A percentage is null where the mean size is within the margin. Agreement between methods doesn't show that they're right.", "quantities": [{"quantity": "the relaxation volume with the Fermi level tied to the conduction band's edge, in Å³", "methods_and_checks": ["Plane-wave PAW DFT, from supercells' stresses, with each method on its own lattice. Against measurements, and as a share of their mean size, HSE06 missed the volumes of 12 dopants in Si, Ge, GaAs and diamond by 20% on average, the pressure shifts of 16 levels in Si, Ge, GaAs and InP by 19%, and the traceless dipoles of 6 defects in Si and diamond by 26%, with every clear sign right. Most of those levels' shifts are largely the band's own. No other host was checked, and so no oxide or nitride."], "members": [{"member": "Mo on a site of In", "HSE06": 4.1, "DD-r²SCAN": 4.2, "r²SCAN": 3.9}, {"member": "Ti on a site of In", "HSE06": 3.1, "DD-r²SCAN": 3.0, "r²SCAN": 2.8}, {"member": "W on a site of In", "HSE06": 4.8, "DD-r²SCAN": 4.7, "r²SCAN": 4.4}], "agreement": {"margin": 0.7, "all methods": {"on_each_member's_sign": {"agree": 3, "disagree": 0}, "on_each_pair's_order": {"agree": 2, "disagree": 0, "too_close_to_tell": 1}}, "DD-r²SCAN against HSE06": {"on_each_member's_sign": {"agree": 3, "disagree": 0}, "on_each_pair's_order": {"agree": 2, "disagree": 0, "too_close_to_tell": 1}, "mean_difference": -0.0333, "mean_absolute_difference_as_percent_of_the_mean_size": 2.5, "mean_absolute_difference_in_changes_between_members_as_percent_of_their_mean_size": 11.8}, "r²SCAN against HSE06": {"on_each_member's_sign": {"agree": 3, "disagree": 0}, "on_each_pair's_order": {"agree": 2, "disagree": 0, "too_close_to_tell": 1}, "mean_difference": -0.3, "mean_absolute_difference_as_percent_of_the_mean_size": 7.5, "mean_absolute_difference_in_changes_between_members_as_percent_of_their_mean_size": 11.8}}}]}